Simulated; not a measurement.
{"formula": "Y6Cu2C", "space_group": "P2_1/c", "property": "magnetic ground state among collinear orders", "method": {"name": "r²SCAN", "program": "dft", "known_error": "On metals with no moment on V to Ni or in an f shell in our tests, it told rightly whether a magnet has a net moment or is an antiferromagnet in 4 of 7, gave moments to 7 of 18 that have no magnetic order, and made weak magnets' moments several times too large. Its competing phases and elements may have used any of our builds. Put on one zero, their energies agreed within 0.13 meV per atom in nine of ten, but about one magnetic run in fifty ended in another state."}, "notes": ["The moments are spins alone, and a site's is that within a sphere whose radius is about 0.4 of its atom's shortest bond.", "A label such as Y1 counts that element's sites, in the structure's order.", "The polarisation is averaged over about 0.1 eV.", "This is the lowest state found from nine collinear starts."], "caution": "Some of these results are doubtful; see the notes after them.", "values": {"magnetic_order": "ferromagnetic", "kind_of_order_is_decided_in_this_method": false, "net_moment_μB_per_formula_unit": 0.87, "magnetisation_T": 0.045, "site_moments_μB": {"Y1": 0.04}, "spin_polarisation_at_fermi_level_percent": 1}, "structure": {"cell": {"a": 6.541, "b": 6.958, "c": 11.645, "beta": 123.11}, "sites": [["Y", "4e", 0.1186, 0.0301, 0.239], ["Y", "4e", 0.2461, 0.7066, 0.0605], ["Y", "4e", 0.3576, 0.1934, 0.0588], ["Cu", "4e", 0.2903, 0.0762, 0.7524], ["C", "2a", 0, 0, 0]], "relaxed_in": "r²SCAN", "starting_structure": "a guess, made by putting other elements into a known structure and scaling its cell"}, "ground_state": {"method": "r²SCAN", "program": "dft", "energy_above_hull_meV_per_atom": 19}, "notes_on_the_results": {"notes": ["Its moments are too faint for the states to be ranked, so the kind of order isn't decided.", "DFT often gives a metal weak moments that the real one lacks, so this one's may not be real."]}}